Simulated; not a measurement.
{"formula": "Bi7Sb5", "space_group": "Cm", "property": "plasma frequency and Fermi velocity", "method": {"name": "r²SCAN+rVV10", "program": "The DFT code and BoltzTraP2 26.3.1", "known_error": "In our tests on 28 metals, its plasma frequencies missed the measured ones by 13% in the median and were mostly too high, most of all in the magnets Fe and FeSn, at 1.7 and 2.6 times the measured."}, "caution": "Some of these results are doubtful; see the notes after them.", "structure": {"cell": {"a": 7.696, "b": 13.342, "c": 8.261, "beta": 108.13}, "sites": [["Bi", "2a", 0, 0, 0], ["Bi", "2a", 0.2364, 0, 0.7014], ["Bi", "2a", 0.5069, 0, 0.4967], ["Bi", "4b", 0.0039, 0.3323, 0.001], ["Bi", "4b", 0.4983, 0.3305, 0.4959], ["Sb", "2a", 0.7348, 0, 0.1992], ["Sb", "4b", 0.2354, 0.3332, 0.6967], ["Sb", "4b", 0.2364, 0.1655, 0.199]], "relaxed_in": "r²SCAN+rVV10", "starting_structure": "a guess, made by putting other elements into another crystal's structure, and relaxing or resizing it with learned potentials"}, "values": {"plasma_frequency_eV": null, "rms_fermi_velocity_1e5_m_per_s": null, "resistivity_times_mean_free_path_1e-16_ohm_m2": null}, "ground_state": {"method": "r²SCAN+rVV10", "program": "dft", "energy_above_hull_meV_per_atom": 7, "magnetic_order": "none"}, "notes_on_the_results": {"notes": ["BoltzTraP2 interpolated the bands from 9232 irreducible k-points. The sums over the Fermi surface are at 300 K, without spin–orbit coupling. The plasma frequency is Drude's, unscreened. All electrons are taken to have one mean free path λ, which isn't calculated. Correlations that make electrons heavier are left out. The figures below failed a check, so they are only a guide, and aren't given as values.", "The plasma frequency is 0.78 eV at 3° from the normal to the ab plane, 0.65 along b and 0.64 at 3° from a, with a root mean square of 0.69. The root-mean-square velocity is 4.24 × 10⁵ m/s. On their own k-mesh, these sums have 0.034 states per eV and atom at the Fermi level.", "The resistivity times λ is 365 × 10⁻¹⁶ Ω m² at 2° from the normal to the ab plane, 540 along b and 560 at 2° from a, with a harmonic mean of 471.", "With under 0.02 states per eV and atom at the Fermi level the sums are unsure, since the k-meshes may miss or misjudge such small pockets of carriers.", "The remaining notes are on the crystal's structure and ground state.", "The ground state's bands, in r²SCAN+rVV10, touch or overlap only slightly, and that functional can close a real gap."]}, "run_times": {"this_property": ["r²SCAN+rVV10 single point with band energies, 17 runs (12 atoms, 4×4×4 k-mesh): from 17 s (bands at 64 k-points) to 3.2 min (bands at 1,539 k-points) on 16 vCPUs, summing to 32 min.", "BoltzTraP2, band interpolation and Boltzmann transport, 4 runs (12 atoms): from 3 s (5 bands, 64 irreducible k-points) to 13 s (6 bands, 1,152 irreducible k-points) on 4 vCPUs (AMD EPYC), summing to 27 s.", "BoltzTraP2, band interpolation and Boltzmann transport, 2 runs (12 atoms, 6 bands): 29 s (3,314 irreducible k-points) and 4.2 min (9,232 irreducible k-points) on 32 vCPUs (AMD EPYC).", "Together these used 11 vCPU-hours."]}}